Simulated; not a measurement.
{"formula": "Bi2ZnO4", "space_group": "P4_2/mbc", "property": "band gap", "method": {"name": "HSE06, without phonons or spin–orbit coupling, but for the values that name the coupling", "program": "dft", "known_error": "In our tests on 150 semiconductors to which it gave 1 to 4 eV, HSE06 missed the measured gap by 0.3 eV on average, and was up to about 1 eV too narrow in ionic ones."}, "notes": ["The change that spin–orbit coupling makes to the gap is from HSE06 made self-consistent with it.", "In our tests on 16 gaps under 4 eV, HSE06 with the coupling was 0.2 eV narrower than measured on average, and it can be 1 eV narrower in an ionic crystal.", "Coordinates of k are in the reciprocal axes of the conventional cell."], "values": {"band_gap_eV": 3.58, "gap_type": "direct", "valence_top_at": "Γ", "conduction_bottom_at": "Γ", "least_direct_gap_eV": 3.58, "band_gap_with_spin_orbit_eV": 3.44, "least_direct_gap_with_spin_orbit_eV": 3.44}, "structure": {"cell": {"a": 8.539, "c": 6.209}, "sites": [["Bi", "8h", 0.1602, 0.1709, 0], ["Zn", "4d", 0, 0.5, 0.25], ["O", "8g", 0.1748, 0.6748, 0.25], ["O", "8h", 0.1443, 0.4125, 0]], "relaxed_in": "r²SCAN", "starting_structure": "a guess, made by putting other elements into another crystal's structure, and relaxing or resizing it with learned potentials"}, "ground_state": {"method": "r²SCAN", "program": "dft", "energy_above_hull_meV_per_atom": 49, "band_gap_eV": 2.64, "band_gap_with_spin_orbit_eV": 2.58, "magnetic_order": "none"}, "notes_on_the_results": {"notes": ["The conduction bands are as low at a point near k = (0.5, 0.5, 0.14), to within 0.01 eV."]}, "run_times": {"this_property": ["HSE06 single point with band energies, 2 runs (28 atoms): 24 s (8 k-points, bands at 3 k-points) and 66 s (36 k-points, bands at 6 k-points) on 16 vCPUs (AMD EPYC).", "HSE06+SOC single point with band energies (28 atoms, 8 k-points, bands at 3 k-points): 1.9 min on 32 vCPUs (AMD EPYC).", "Together these used 83 vCPU-minutes."]}}